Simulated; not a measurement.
{"formula": "RaVN2", "space_group": "Cmce", "property": "magnetic ground state among collinear orders", "method": {"name": "r²SCAN", "program": "dft", "known_error": "On insulators without a U in our tests, it told rightly whether a magnet has a net moment or is an antiferromagnet in 124 of 135, missed measured ordered moments by 0.4 μB on average, and gave an order to 9 of 22 that really have none."}, "notes": ["The values leave out spin–orbit coupling.", "Nearly all the compounds of Ra from which the hull is built are copies of like elements' compounds, so a missing competing phase is likelier than usual."], "caution": "Some of these results are doubtful; see the notes after them.", "structure": {"cell": {"a": 5.883, "b": 12.018, "c": 7.91}, "sites": [["Ra", "8f", 0, 0.1669, 0.0693], ["V", "8f", 0, 0.0516, 0.641], ["N", "8e", 0.25, 0.3933, 0.25], ["N", "8f", 0, 0.1032, 0.4176]], "relaxed_in": "r²SCAN", "starting_structure": "a guess, made by putting other elements into another crystal's structure, with its cell estimated from like compounds, by learned potentials and a fit to DFT's volumes"}, "values": {"magnetic_order": "none", "kind_of_order_is_decided_in_this_method": true, "net_moment_μB_per_formula_unit": 0.0, "list_of_orders": [{"order": "parallel spins (0.7 μB on V)", "energy_meV_per_magnetic_atom": 0}, {"order": "spins opposed in none of the V–V pairs at 3.48 Å and half at 5.99 Å (0.7 μB on V)", "energy_meV_per_magnetic_atom": 1.3}, {"order": "spins opposed in half of the V–V pairs at 3.48 Å and 3/4 at 5.99 Å (0.6 μB on V)", "energy_meV_per_magnetic_atom": 26}, {"order": "spins opposed in 3/4 of the V–V pairs at 5.99 Å (0.6 μB on only half of the V)", "energy_meV_per_magnetic_atom": 26}]}, "ground_state": {"method": "r²SCAN", "program": "dft", "energy_above_hull_meV_per_atom": 13}, "notes_on_the_results": {"notes": ["By their coarse meshes of k-points, the list's energies can be several meV off.", "This is the lowest state found from 13 collinear starts. The list's distances and energies, per V, are from rougher runs with fewer k-points, on the structure relaxed from parallel spins. With the two compared states relaxed and with the full k-points, this state lies 11.4 meV per V below parallel spins. The list leaves out further states, from +27 up.", "In r²SCAN, a gap as narrow as this crystal's is often half the real one, or less."]}}